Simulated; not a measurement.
{"formula": "Sc3Zn4Ge2", "space_group": "P-62m", "property": "Bader charges", "method": {"name": "r²SCAN, with Bader's analysis of the density", "program": "our DFT code", "known_error": "In our tests on over 100 crystals, our DFT code's and VASP's mean charges of an element differed by 0.01 e in the median, and by about 0.3 e at most, in perchlorates, where our DFT code's match a calculation with all the electrons."}, "notes": ["Sites are numbered by element in the order of the structure's list, and are given only where an element's atoms differ by 0.05 e or more.", "A Bader charge is not an oxidation state: in a salt it's usually smaller, and in an alloy it also counts how the atoms share the space.", "Our own script averages the atoms' charges, and gives any maximum of the density on a bond between two like atoms of a non-metal or metalloid to those atoms.", "Electrons between the atoms, as in an electride, count as an atom's unless the density has a maximum there."], "structure": {"cell": {"a": 6.55, "c": 4.085}, "sites": [["Sc", "3f", 0.4294, 0, 0], ["Zn", "1a", 0, 0, 0], ["Zn", "3g", 0.7622, 0, 0.5], ["Ge", "2d", "1/3", "2/3", 0.5]], "relaxed_in": "r²SCAN", "starting_structure": "a guess, made by putting other elements into another crystal's structure, and relaxing or resizing it with learned potentials"}, "values": {"mean_charges_e": {"Sc": 1.49, "Zn": -0.36, "Ge": -1.51}, "charges_of_unlike_sites_e": {"Zn1": -0.77, "Zn2": -0.23}, "mean_basin_volumes_Å3": {"Sc": 11.8, "Zn": 16.9, "Ge": 24.4}}, "ground_state": {"method": "r²SCAN", "program": "our DFT code", "energy_above_hull_meV_per_atom": 0, "magnetic_order": "none"}, "run_times": {"this_property": ["Our DFT code, r²SCAN single point with Bader charges (9 atoms, 768 k-points): 35 s on 4 vCPUs (AMD EPYC)."]}}